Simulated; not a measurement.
{"material": "I4₁/amd TiO₂(101) on Fd-3m La₂Hf₂O₇(110)", "family": "junctions of semiconductors and insulators", "design": {"substrate": "La2Hf2O7", "film": "TiO2 I4_1/amd", "fit": 1}, "method": "One abrupt interface between two stoichiometric slabs in vacuum, at 0 K, with the film strained to the substrate. Indices are on the axes of each space group's standard setting. Each crystal was relaxed beforehand in r²SCAN+rVV10 in VASP. The learned potential PET-MAD ranked its faces and endings, and with D3 chose the arrangement, and but for magnetic metals and some other magnets set the film's thinning and inner displacements and each slab's far face, which DFT holds as they are. r²SCAN+rVV10 in our DFT code (PAW, 480 eV, dipole correction) relaxed up to 6 Å on each side of the interface, and the same atoms of each slab alone, for up to three pairs of endings. The values are those of the pair with the highest work of separation less the cost of its two cuts, which is the potential's less what the bare slabs gain in DFT. Band edges are those of the unstrained bulk crystals in HSE06, plus any spin–orbit shift from r²SCAN in VASP, lined up by the atoms' potentials in each slab's middle, and followed to the interface along any field there.", "check_against_measurements": {"summary": "The valence offsets were compared with published measurements on 103 pairs, whatever face was measured, and the conduction offsets on 40, many of them derived from measured gaps. They were 0.91 and 0.93 eV off (root mean square). Half of the valence offsets were within 0.38 eV, but 19 missed by over 1 eV, and the worst by 3.9 eV. Sorted afterwards, those with a face that is said to be made neutral by a partly filled plane, or with a warning of a field, did no better than predicting no change, and those with a gap of over 6 eV were about 1.2 eV off. The work and the dipole are unchecked. About a fifth of the library was added after this comparison: most of its magnets, ordered alloys and semimetals, every crystal of over 24 atoms, and those with Pr, Nd or a noble gas.", "properties": {"valence offset": {"bar": "missed, with a mean error in a change of 0.92 eV, against a bar of 0.35 and 1.76 for predicting no change", "least_change_taken_as_resolved": "0.95 eV"}, "conduction offset": {"bar": "missed, with a mean error in a change of 0.70 eV, against a bar of 0.35 and 1.42 for predicting no change", "least_change_taken_as_resolved": "0.95 eV"}}}, "known_limit": "Our DFT code often warns that a k-mesh, which is shifted off Γ, lacks the crystal's symmetry. For 107 bulk crystals with that warning, the HSE06 gaps were within 0.1 eV of VASP's. Its effect on the slabs is untested.", "warnings": ["Nothing tests how far the two crystals would react in time, or whether this interface could be grown. Other faces, endings or oxygen contents can give very different values."], "caution": "Some of these results are doubtful; see the notes after them.", "substrate": {"formula": "La2Hf2O7", "space_group": "Fd-3m", "lattice_lengths_A": [10.736, 10.736, 10.736], "face": "(110)", "cells_in_the_ending": 1, "outer_planes_before_relaxing": "O₂, LaHf at 0.3 Å, O₂ at 0.7 Å, La₂Hf₂O₆ at 2.2 Å (the cut goes through a plane of O₄, and leaves it partly filled, with O₂)", "on_the_relaxed_bare_face": "each element's outermost atom lies at a depth of 0.0 Å for O, 0.2 Å for La and 0.3 Å for Hf", "hse06_gap_eV": 5.9, "r2scan_rvv10_gap_without_spin_orbit_coupling_eV": 4.76, "spin_orbit_coupling_included": true, "bare_ionisation_energy_eV": 6.66, "bare_electron_affinity_eV": 0.76}, "film": {"formula": "TiO2", "space_group": "I4_1/amd", "lattice_lengths_A": [3.785, 3.785, 9.516], "face": "(101)", "cells_in_the_ending": 1, "outer_planes_before_relaxing": "O, TiO at 0.8 Å, TiO at 1.5 Å, O at 2.3 Å", "on_the_relaxed_bare_face": "each element's outermost atom lies at a depth of 0.0 Å for O and 0.9 Å for Ti", "note": "The lattice lengths are the unstrained crystal's, and the bare levels the strained film's.", "hse06_gap_eV": 3.59, "r2scan_rvv10_gap_without_spin_orbit_coupling_eV": 2.48, "spin_orbit_coupling_included": false, "bare_ionisation_energy_eV": 8.63, "bare_electron_affinity_eV": 5.04}, "fit": "4 cells of TiO₂(101) on 1 of La₂Hf₂O₇(110), with [010] along [1-10], in 81.5 Å² and 254 atoms; the film is strained by +4.8% and +0.3% in the plane and −2.2% along its normal", "values": {"valence_offset_eV": -0.31, "conduction_offset_eV": -2.62, "work_of_separation_J_per_m2": 1.15, "shortest_distance_across_A": 1.86, "interface_dipole_eV": 1.66, "alignment": "staggered (type II), with the lower conduction edge in TiO₂ and the higher valence edge in La₂Hf₂O₇"}, "standard_errors": {}, "definitions": {"valence_offset_eV": "The film's valence edge less the substrate's.", "conduction_offset_eV": "The film's conduction edge less the substrate's.", "work_of_separation_J_per_m2": "The energy to part the interface into two relaxed slabs, with the film still strained.", "shortest_distance_across_A": "The shortest distance between an atom of the substrate and one of the film.", "interface_dipole_eV": "How far joining raises the film's levels against the substrate's, from where a common vacuum level puts them."}, "search": ["the learned potential PET-MAD, with D3's dispersion, relaxed 32 placings, and has a work of separation of 1.20 J/m² for this one", "La₂Hf₂O₇ ends, before relaxing and in one cell of its face, in O₂, LaHf at 0.3 Å, O₂ at 0.7 Å, La₂Hf₂O₆ at 2.2 Å (the cut goes through a plane of O₄, and leaves it partly filled, with O₂)", "TiO₂ ends, before relaxing and in one cell of its face, in O, TiO at 0.8 Å, TiO at 1.5 Å, O at 2.3 Å"], "other_endings": [], "bonding": "shortest distance across 1.86 Å (Ti–O, the film's atom first); contacts within 1.17 times their covalent radii and 0.7 Å of both atoms' shortest: Ti–O 2.5 per nm² at 1.86 Å, O–Hf 2.5 per nm² at 2.31–2.56 Å, O–La 2.5 per nm² at 2.35–2.78 Å", "structure": {"cell_A": [[7.592, 0.0, 0.0], [0.0, 10.736, 0.0], [0.0, 0.0, 53.76]], "symbols": "O O La Hf O O La La Hf Hf O O O O O O O O O O La La Hf Hf O O O O La La Hf Hf O O O O O O O O O O La La Hf Hf O O O O La La Hf Hf O O O O O O O O O O La La Hf Hf O O O O La La Hf Hf O O O O O O O O O O La La Hf Hf O O O O La La Hf Hf O O O O O O O O La Hf O O O Ti O O Ti O O Ti O O Ti O O Ti O O Ti O O Ti O O Ti O O Ti O O Ti O O Ti O O Ti O O Ti O O Ti O O Ti O O Ti O O Ti O O Ti O O Ti O O Ti O O Ti O O Ti O O Ti O O Ti O O Ti O O Ti O O Ti O O Ti O O Ti O O Ti O O Ti O O Ti O O Ti O O Ti O O Ti O O Ti O O Ti O O Ti O O Ti O O Ti O O Ti O O Ti O O Ti O O Ti O O Ti O O Ti O O Ti O O Ti O", "substrate_atoms": 110, "positions_from_the_learned_potential_A": [[5.9, 8.11, 6.82], [1.69, 8.11, 6.81], [3.79, 9.57, 7.02], [7.59, 9.23, 7.16], [1.48, 0.01, 7.38], [6.12, 0.01, 7.37], [1.92, 6.7, 8.79], [5.67, 6.7, 8.78], [1.8, 1.2, 8.98], [5.79, 1.2, 8.98], [3.79, 8.3, 8.84], [0.0, 5.51, 8.92], [0.0, 2.12, 8.91], [3.8, 0.72, 8.65], [0.0, 8.55, 8.97], [3.8, 5.18, 8.9], [1.58, 10.7, 10.48], [2.26, 2.7, 10.34], [5.34, 2.7, 10.34], [6.01, 10.7, 10.48], [7.59, 4.04, 10.64], [3.8, 9.26, 10.88], [7.59, 9.32, 10.87], [3.79, 4.1, 10.67], [6.01, 8.07, 11.15], [5.35, 5.36, 11.17], [2.24, 5.36, 11.16], [1.58, 8.07, 11.15], [5.69, 1.34, 12.69], [1.9, 1.34, 12.69], [5.69, 6.71, 12.69], [1.9, 6.71, 12.69], [7.59, 2.68, 12.69], [3.8, 10.74, 12.69], [3.8, 7.57, 12.69], [0.0, 5.85, 12.69], [3.8, 3.16, 12.69], [0.0, 10.26, 12.69], [5.35, 5.37, 14.24], [6.03, 8.05, 14.24], [1.56, 8.05, 14.24], [2.24, 5.37, 14.24], [3.8, 9.39, 14.58], [0.0, 4.03, 14.58], [3.8, 4.03, 14.58], [0.0, 9.39, 14.58], [2.24, 2.68, 14.92], [1.56, 10.74, 14.92], [6.03, 10.74, 14.92], [5.35, 2.68, 14.92], [1.9, 6.71, 16.48], [5.69, 6.71, 16.48], [1.9, 1.34, 16.48], [5.69, 1.34, 16.48], [3.8, 8.05, 16.48], [0.0, 5.37, 16.48], [0.0, 2.2, 16.48], [3.8, 0.48, 16.48], [0.0, 8.53, 16.48], [3.8, 4.89, 16.48], [1.56, 0.0, 18.04], [2.24, 2.68, 18.04], [5.35, 2.68, 18.04], [6.03, 0.0, 18.04], [0.0, 4.03, 18.38], [3.8, 9.39, 18.38], [0.0, 9.39, 18.38], [3.8, 4.03, 18.38], [6.03, 8.05, 18.72], [5.35, 5.37, 18.72], [2.24, 5.37, 18.72], [1.56, 8.05, 18.72], [5.68, 1.4, 20.26], [1.92, 1.4, 20.26], [5.71, 6.67, 20.28], [1.88, 6.67, 20.28], [0.0, 2.71, 20.28], [3.79, 0.01, 20.25], [3.8, 7.56, 20.26], [0.0, 5.84, 20.25], [3.8, 3.19, 20.29], [7.59, 10.23, 20.3], [5.35, 5.38, 21.82], [6.04, 8.04, 21.82], [1.54, 8.06, 21.8], [2.25, 5.38, 21.82], [3.79, 9.19, 22.03], [0.0, 4.08, 22.3], [3.8, 4.1, 22.29], [7.59, 9.31, 22.18], [2.21, 2.74, 22.5], [1.63, 10.73, 22.44], [5.95, 10.72, 22.44], [5.39, 2.74, 22.5], [1.96, 6.61, 24.31], [5.66, 6.64, 24.24], [1.82, 1.28, 23.91], [5.78, 1.28, 23.91], [3.79, 8.15, 24.04], [0.01, 5.5, 24.04], [0.0, 2.19, 24.08], [3.8, 1.08, 24.37], [0.01, 8.54, 24.13], [3.81, 5.1, 24.08], [1.52, 10.65, 25.34], [6.08, 10.64, 25.33], [3.8, 9.74, 25.82], [0.0, 9.44, 25.96], [5.8, 8.15, 26.23], [1.8, 8.16, 26.24], [3.79, 4.28, 46.95], [3.79, 2.68, 46.07], [1.9, 2.13, 46.24], [3.79, 0.62, 45.67], [1.89, 0.2, 45.58], [3.8, 3.68, 44.6], [1.9, 0.55, 43.57], [3.8, 4.12, 42.73], [1.9, 3.69, 42.55], [3.8, 2.18, 42.17], [1.9, 1.77, 42.0], [3.8, 5.26, 41.23], [1.9, 2.07, 40.11], [1.9, 0.18, 39.35], [1.9, 5.15, 39.17], [3.8, 3.64, 38.74], [1.9, 3.24, 38.56], [1.9, 1.35, 37.8], [1.9, 3.54, 36.67], [1.9, 1.65, 35.91], [3.8, 1.25, 35.73], [3.8, 5.11, 35.3], [1.9, 4.71, 35.12], [1.9, 2.82, 34.36], [1.9, 5.0, 33.23], [1.9, 3.12, 32.47], [3.8, 2.72, 32.33], [1.89, 1.2, 31.93], [3.81, 0.83, 31.83], [1.9, 4.29, 30.89], [3.76, 1.19, 29.94], [1.88, 4.64, 28.88], [3.79, 4.14, 28.81], [1.89, 2.62, 28.16], [3.79, 2.17, 28.45], [3.79, 0.49, 27.62], [5.69, 9.65, 46.95], [5.69, 8.05, 46.07], [3.79, 7.5, 46.24], [5.69, 5.99, 45.67], [3.79, 5.57, 45.58], [5.69, 9.05, 44.6], [3.8, 5.92, 43.57], [5.7, 9.49, 42.73], [3.8, 9.05, 42.55], [5.69, 7.54, 42.17], [3.8, 7.14, 42.0], [5.69, 10.62, 41.23], [3.8, 7.44, 40.11], [3.8, 5.55, 39.35], [3.8, 10.52, 39.17], [5.69, 9.01, 38.74], [3.8, 8.61, 38.56], [3.8, 6.72, 37.8], [3.8, 8.9, 36.67], [3.8, 7.02, 35.91], [5.69, 6.62, 35.73], [5.69, 10.48, 35.3], [3.8, 10.08, 35.12], [3.8, 8.19, 34.36], [3.8, 10.37, 33.23], [3.8, 8.48, 32.47], [5.7, 8.09, 32.27], [3.8, 6.59, 31.8], [5.7, 6.13, 31.62], [3.81, 9.71, 30.96], [5.76, 6.47, 29.72], [3.71, 9.96, 29.13], [5.67, 9.52, 28.94], [3.8, 8.14, 28.1], [5.67, 7.53, 28.0], [5.65, 5.77, 27.4], [7.59, 4.28, 46.95], [7.59, 2.68, 46.07], [5.69, 2.13, 46.24], [7.59, 0.62, 45.67], [5.68, 0.2, 45.58], [7.59, 3.68, 44.6], [5.69, 0.55, 43.57], [0.0, 4.12, 42.73], [5.69, 3.69, 42.55], [0.0, 2.18, 42.17], [5.69, 1.77, 42.0], [0.0, 5.26, 41.23], [5.69, 2.07, 40.11], [5.69, 0.18, 39.35], [5.69, 5.15, 39.17], [0.0, 3.64, 38.74], [5.69, 3.24, 38.56], [5.69, 1.35, 37.8], [5.69, 3.54, 36.67], [5.69, 1.65, 35.91], [0.0, 1.25, 35.73], [0.0, 5.11, 35.3], [5.69, 4.71, 35.12], [5.69, 2.82, 34.36], [5.69, 5.0, 33.23], [5.69, 3.12, 32.47], [0.0, 2.72, 32.32], [5.7, 1.2, 31.93], [0.02, 0.82, 31.8], [5.69, 4.28, 30.89], [7.57, 1.19, 29.89], [5.7, 4.64, 28.89], [7.59, 4.11, 28.77], [5.69, 2.62, 28.17], [7.58, 2.09, 28.36], [7.58, 0.34, 27.57], [1.89, 9.65, 46.95], [1.9, 8.05, 46.07], [7.59, 7.5, 46.24], [1.9, 5.99, 45.67], [7.58, 5.57, 45.58], [1.9, 9.05, 44.6], [7.59, 5.92, 43.57], [1.9, 9.49, 42.73], [7.59, 9.05, 42.55], [1.9, 7.54, 42.17], [0.0, 7.14, 42.0], [1.9, 10.62, 41.23], [0.0, 7.44, 40.11], [0.0, 5.55, 39.35], [0.0, 10.52, 39.17], [1.9, 9.01, 38.74], [0.0, 8.61, 38.56], [0.0, 6.72, 37.8], [0.0, 8.9, 36.67], [0.0, 7.02, 35.91], [1.9, 6.62, 35.73], [1.9, 10.48, 35.3], [0.0, 10.08, 35.12], [0.0, 8.19, 34.36], [0.0, 10.37, 33.23], [0.0, 8.48, 32.47], [1.9, 8.09, 32.27], [0.0, 6.58, 31.84], [1.9, 6.13, 31.62], [0.01, 9.71, 30.95], [1.84, 6.47, 29.72], [7.49, 9.92, 29.09], [1.93, 9.51, 28.94], [7.59, 8.24, 28.04], [1.92, 7.54, 28.01], [1.93, 5.77, 27.39]], "relaxed_positions_A": [[5.9, 8.11, 6.82], [1.69, 8.11, 6.81], [3.79, 9.57, 7.02], [7.59, 9.23, 7.16], [1.48, 0.01, 7.38], [6.12, 0.01, 7.37], [1.92, 6.7, 8.79], [5.67, 6.7, 8.78], [1.8, 1.2, 8.98], [5.79, 1.2, 8.98], [3.79, 8.3, 8.84], [0.0, 5.51, 8.92], [0.0, 2.12, 8.91], [3.8, 0.72, 8.65], [0.0, 8.55, 8.97], [3.8, 5.18, 8.9], [1.58, 10.7, 10.48], [2.26, 2.7, 10.34], [5.34, 2.7, 10.34], [6.01, 10.7, 10.48], [7.59, 4.04, 10.64], [3.8, 9.26, 10.88], [7.59, 9.32, 10.87], [3.79, 4.1, 10.67], [6.01, 8.07, 11.15], [5.35, 5.36, 11.17], [2.24, 5.36, 11.16], [1.58, 8.07, 11.15], [5.69, 1.34, 12.69], [1.9, 1.34, 12.69], [5.69, 6.71, 12.69], [1.9, 6.71, 12.69], [7.59, 2.68, 12.69], [3.8, 10.74, 12.69], [3.8, 7.57, 12.69], [0.0, 5.85, 12.69], [3.8, 3.16, 12.69], [0.0, 10.26, 12.69], [5.35, 5.37, 14.24], [6.03, 8.05, 14.24], [1.56, 8.05, 14.24], [2.24, 5.37, 14.24], [3.8, 9.39, 14.58], [0.0, 4.03, 14.58], [3.8, 4.03, 14.58], [0.0, 9.39, 14.58], [2.24, 2.68, 14.92], [1.56, 10.74, 14.92], [6.03, 10.74, 14.92], [5.35, 2.68, 14.92], [1.9, 6.71, 16.48], [5.69, 6.71, 16.48], [1.9, 1.34, 16.48], [5.69, 1.34, 16.48], [3.8, 8.05, 16.48], [0.0, 5.37, 16.48], [0.0, 2.2, 16.48], [3.8, 0.48, 16.48], [0.0, 8.53, 16.48], [3.8, 4.89, 16.48], [1.56, 0.0, 18.04], [2.24, 2.68, 18.04], [5.35, 2.68, 18.04], [6.03, 0.0, 18.04], [0.0, 4.03, 18.38], [3.8, 9.39, 18.38], [0.0, 9.39, 18.38], [3.8, 4.03, 18.38], [6.03, 8.05, 18.72], [5.35, 5.37, 18.72], [2.24, 5.37, 18.72], [1.56, 8.05, 18.72], [5.67, 1.4, 20.25], [1.92, 1.4, 20.25], [5.71, 6.67, 20.27], [1.88, 6.67, 20.27], [0.0, 2.71, 20.3], [3.8, 0.0, 20.27], [3.8, 7.56, 20.27], [0.0, 5.85, 20.26], [3.8, 3.2, 20.3], [7.59, 10.23, 20.3], [5.35, 5.38, 21.83], [6.05, 8.04, 21.83], [1.54, 8.04, 21.82], [2.24, 5.38, 21.83], [3.79, 9.19, 22.04], [0.0, 4.07, 22.3], [3.8, 4.11, 22.29], [7.59, 9.31, 22.17], [2.21, 2.74, 22.51], [1.63, 10.72, 22.46], [5.96, 10.72, 22.46], [5.39, 2.74, 22.51], [1.94, 6.62, 24.25], [5.66, 6.64, 24.22], [1.82, 1.28, 23.91], [5.77, 1.28, 23.9], [3.79, 8.17, 24.07], [0.0, 5.49, 24.05], [0.0, 2.17, 24.09], [3.8, 1.06, 24.37], [0.0, 8.56, 24.13], [3.8, 5.1, 24.09], [1.52, 10.65, 25.35], [6.07, 10.64, 25.35], [3.8, 9.74, 25.84], [0.0, 9.46, 25.94], [5.82, 8.15, 26.28], [1.77, 8.15, 26.29], [3.79, 4.3, 46.99], [3.79, 2.7, 46.11], [1.89, 2.15, 46.28], [3.79, 0.64, 45.72], [1.88, 0.22, 45.62], [3.79, 3.7, 44.64], [1.89, 0.57, 43.61], [3.8, 4.14, 42.77], [1.9, 3.7, 42.59], [3.79, 2.19, 42.22], [1.9, 1.79, 42.04], [3.79, 5.27, 41.28], [1.9, 2.09, 40.15], [1.9, 0.2, 39.39], [1.9, 5.16, 39.21], [3.79, 3.66, 38.78], [1.9, 3.26, 38.6], [1.9, 1.37, 37.84], [1.9, 3.55, 36.71], [1.9, 1.67, 35.95], [3.79, 1.26, 35.78], [3.79, 5.13, 35.34], [1.9, 4.72, 35.16], [1.9, 2.84, 34.4], [1.9, 5.02, 33.27], [1.9, 3.13, 32.51], [3.79, 2.72, 32.38], [1.89, 1.21, 31.96], [3.8, 0.84, 31.85], [1.9, 4.28, 30.94], [3.77, 1.19, 29.96], [1.88, 4.64, 28.92], [3.79, 4.13, 28.85], [1.89, 2.62, 28.2], [3.79, 2.17, 28.47], [3.79, 0.49, 27.65], [5.69, 9.66, 46.99], [5.69, 8.07, 46.11], [3.79, 7.52, 46.28], [5.69, 6.01, 45.72], [3.78, 5.59, 45.62], [5.69, 9.07, 44.64], [3.79, 5.93, 43.61], [5.69, 9.51, 42.77], [3.79, 9.07, 42.59], [5.69, 7.56, 42.22], [3.79, 7.16, 42.04], [5.69, 10.64, 41.28], [3.79, 7.45, 40.15], [3.79, 5.57, 39.39], [3.79, 10.53, 39.21], [5.69, 9.03, 38.78], [3.79, 8.63, 38.6], [3.79, 6.74, 37.84], [3.79, 8.92, 36.71], [3.79, 7.03, 35.95], [5.69, 6.63, 35.78], [5.69, 10.49, 35.34], [3.79, 10.09, 35.16], [3.79, 8.21, 34.4], [3.79, 10.39, 33.27], [3.79, 8.5, 32.51], [5.69, 8.1, 32.32], [3.8, 6.61, 31.84], [5.7, 6.15, 31.65], [3.8, 9.71, 31.0], [5.74, 6.46, 29.77], [3.73, 9.95, 29.15], [5.67, 9.52, 28.97], [3.8, 8.15, 28.12], [5.68, 7.54, 28.03], [5.65, 5.77, 27.44], [7.58, 4.3, 46.99], [7.59, 2.7, 46.11], [5.69, 2.15, 46.28], [7.59, 0.64, 45.72], [5.68, 0.22, 45.62], [7.59, 3.7, 44.64], [5.69, 0.57, 43.61], [0.0, 4.14, 42.77], [5.69, 3.7, 42.59], [-0.0, 2.19, 42.22], [5.69, 1.79, 42.04], [-0.0, 5.27, 41.28], [5.69, 2.09, 40.15], [5.69, 0.2, 39.39], [5.69, 5.16, 39.21], [-0.0, 3.66, 38.78], [5.69, 3.26, 38.6], [5.69, 1.37, 37.84], [5.69, 3.55, 36.71], [5.69, 1.67, 35.95], [-0.0, 1.26, 35.78], [-0.0, 5.13, 35.34], [5.69, 4.72, 35.16], [5.69, 2.84, 34.4], [5.69, 5.02, 33.27], [5.69, 3.13, 32.51], [-0.0, 2.72, 32.37], [5.69, 1.21, 31.95], [0.01, 0.83, 31.83], [5.69, 4.28, 30.94], [7.57, 1.2, 29.91], [5.7, 4.64, 28.92], [7.59, 4.11, 28.81], [5.69, 2.62, 28.21], [7.59, 2.1, 28.39], [7.58, 0.34, 27.6], [1.89, 9.66, 46.99], [1.89, 8.07, 46.11], [7.59, 7.52, 46.28], [1.89, 6.01, 45.72], [7.58, 5.59, 45.62], [1.89, 9.07, 44.64], [7.59, 5.93, 43.61], [1.9, 9.51, 42.77], [7.59, 9.07, 42.59], [1.9, 7.56, 42.22], [-0.0, 7.16, 42.04], [1.9, 10.64, 41.28], [-0.0, 7.45, 40.15], [-0.0, 5.57, 39.39], [-0.0, 10.53, 39.21], [1.9, 9.03, 38.78], [-0.0, 8.63, 38.6], [-0.0, 6.74, 37.84], [-0.0, 8.92, 36.71], [-0.0, 7.03, 35.95], [1.9, 6.63, 35.78], [1.9, 10.49, 35.34], [-0.0, 10.09, 35.16], [-0.0, 8.21, 34.4], [-0.0, 10.39, 33.27], [-0.0, 8.5, 32.51], [1.9, 8.1, 32.32], [-0.0, 6.6, 31.87], [1.89, 6.15, 31.65], [0.01, 9.72, 30.99], [1.85, 6.46, 29.77], [7.51, 9.91, 29.12], [1.93, 9.51, 28.97], [7.59, 8.19, 28.16], [1.92, 7.55, 28.04], [1.93, 5.77, 27.44]], "largest_force_eV_per_A": 0.049}, "notes_on_the_results": {"warnings": ["La₂Hf₂O₇'s bare levels, and so the dipole, are those of its partly filled plane, and may be far from a real surface's. So may the line-up, where the crystals hardly bond."]}, "run_times": ["structure search with the learned potential PET-MAD and D3 (254 atoms): 591 s on 16 vCPUs (AMD EPYC).", "r²SCAN+rVV10 potentials and edges of a bulk crystal in our DFT code, 2 runs (6 to 22 atoms): 7 to 9 s each on 16 vCPUs (AMD EPYC, Intel Xeon).", "HSE06 band edges of a bulk crystal in our DFT code (22 atoms): 20 s on 60 vCPUs (AMD EPYC).", "HSE06 band edges of a bulk crystal in our DFT code (6 atoms): 8 s on 16 vCPUs (AMD EPYC).", "r²SCAN+rVV10 relaxation of a slab in our DFT code, 3 runs (110 to 254 atoms): 87 to 927 s each on 16 vCPUs (AMD EPYC).", "r²SCAN+rVV10 single point of a slab in our DFT code, 3 runs (110 to 254 atoms): 77 to 483 s each on 16 vCPUs (AMD EPYC)."]}